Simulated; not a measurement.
{"subject": "Diffusion of Al along the Σ5 (001) twist boundary of Cu (fcc)", "series": ["Solutes and the host's own atoms diffusing along the Σ5 (001) twist boundary of Cu (fcc), in which the moving element changes", "Diffusion of Al along grain boundaries of Cu (fcc), in which the boundary changes", "Diffusion of Al along the Σ5 (001) twist boundary of metals, in which the host changes"], "method": "Plane-wave PAW r²SCAN, at a cutoff of 450 eV, with no spin–orbit coupling, zero-point energy, tunnelling or entropy. The periodic cell has 150 sites and one defect, 8.0 Å from its images. Its size is fixed, as are the atoms at its second boundary, 14.6 Å away on one side and 12.8 Å on the other side. The perfect crystal's cell has 108 sites, and meshes that are about as dense. A learned potential proposed the defect's forms and the hops between them, some of several atoms at once, within about 4.5 Å of the boundary. An optimiser of ours then relaxed on r²SCAN's forces the forms that might be lowest, and the forms and saddles of the lowest routes, aiming at 0.03 eV/Å, on 6 k-points and with a Gaussian smearing of 0.25 eV. Those runs had no spin. Hops in which atoms pass from site to site in a ring round the cell were left out. Each relaxed hop was traced from end to end, in steps that move no atom by more than about 1 Å, so a short one may have no points but its ends and its top. No frequencies were calculated. Each energy is a single point on 33 k-points, with a search for lower electronic states, extrapolated from a smearing of 0.15 eV. There the program solves a few k-points and interpolates to the rest, and the search's trials take a coarser mesh. The other methods are such single points on r²SCAN's deciding structures, on 33 k-points, scaled to their own volume of Cu: PBEsol (360 eV, lengths × 0.9964) and RPBE (360 eV, lengths × 1.0269). Lengths, charges and moments are r²SCAN's. A route is a chain of hops that carries Al on without end, at least partly along the named direction, and its migration barrier is its highest point over that defect's lowest form. A guest and its vacancy or extra atom travel together, within about half the cell's width, so routes on which they part are left out. Each activation energy counts from the lowest state in its own cell, so where the boundary binds the mover it can have a higher one than the crystal and still carry more. An activation energy adds the cost of forming that defect from the lowest state of Al in the same cell, with the host's atoms taken from or given to the perfect crystal.", "known_errors": "In random cases without a gap, a second search, twice as hard and on another potential, changed the easiest direction's value by 0.03 eV on average (2% of the mean value), and by over 0.1 eV in 4 of 32, and the other direction's by 0.02 eV on average (1% of the mean value), and by over 0.1 eV in 3 of 32. In tests, mostly of metals' grain boundaries, a new search in a cell of about twice the area changed the easiest direction's value by 0.15 eV on average (8% of the mean value), and by over 0.1 eV in 7 of 12, and the other direction's by 0.13 eV on average (6% of the mean value), and by over 0.1 eV in 3 of 11. One ordered boundary or interface at 0 K isn't a real one, which is more disordered and has many routes.", "lab_check": "This sort missed its lab check, of activation energies in metals. Differences between guests in one metal were off by 0.41 eV, or 148% of their measured size. Differences between metals' self-diffusion were off by 0.50 eV, or 54% of their measured size. Most guests' measurements are of the triple product, which includes segregation, and were compared with the route's top over the guest in the perfect crystal. The median of three of our higher-energy boundaries stood for a polycrystal. Each was taken in its easiest direction, though a real polycrystal needs the harder ones too.", "clean_boundary": {"method": "r²SCAN", "crystal": "fcc", "sigma": 5, "disorientation_deg": 36.87, "energy_J_m2": 0.824, "excess_volume_A": 0.3, "work_of_separation_J_m2": 2.66, "roomiest_hole_radius_A": 1.87, "roomiest_hole_radius_in_the_bulk_A": 1.79, "repeat_in_coincidence_cells": 1, "found_by": "A search of 11,328 trials on interatomic potentials, ranked by the learned PET-MAD, varied the grains' slide, the boundary's number of atoms and its repeat, at the crystal's composition. r²SCAN relaxed the lowest candidates, and this is the lowest of those that ended soundly, or the simplest that ties with it. Another form lies within 3% of its energy."}, "doubts": ["Some of these results are doubtful; see the notes after them."], "in_the_perfect_crystal": [{"defect": "Al on a site", "searched": {"PET-MAD": {"starts": 5, "forms": 1}, "r²SCAN": {"forms": 1}}, "forms": [{"form": "A", "Al": {"neighbours_A": {"Cu": [2.54, 2.54, 2.54, 2.54, 2.54, 2.54, 2.54, 2.55, 2.55, 2.55, 2.55, 2.55]}, "next_atom_beyond_those_A": 3.58, "Voronoi_volume_A3": 11.7, "from_the_nearest_Cu_site_A": 0.0, "Bader_charge_e": 1.75}, "over_the_lowest_form_eV": {"r²SCAN": 0.0}}], "lowest_form_over_the_lowest_state_of_Al_here_eV": {"r²SCAN": 0.0, "PBEsol": 0.0, "RPBE": 0.0}}, {"defect": "Al in place of Cu, with one Cu vacancy", "searched": {"PET-MAD": {"starts": 20, "forms": 8, "paths": 22}, "r²SCAN": {"forms": 8, "paths": 2, "further_tops_looked_at": 5}}, "forms": [{"form": "A", "Al": {"neighbours_A": {"Cu": [2.51, 2.51, 2.51, 2.51, 2.53, 2.53, 2.57, 2.57, 2.57, 2.57, 2.6]}, "next_atom_beyond_those_A": 3.49, "Voronoi_volume_A3": 12.6, "from_the_nearest_Cu_site_A": 0.07, "Bader_charge_e": 1.7}, "emptiest_Cu_site_before_it_was_emptied": {"neighbours_A": {"Cu": [2.53, 2.53, 2.53, 2.53, 2.53, 2.53, 2.53, 2.53, 2.53, 2.53, 2.53, 2.53]}, "next_atom_beyond_those_A": 3.58, "Voronoi_volume_A3": 11.4}, "nearest_atom_to_that_site_now_A": 2.46, "Al_to_that_A": 2.46, "over_the_lowest_form_eV": {"r²SCAN": 0.0}}, {"form": "B", "Al": {"neighbours_A": {"Cu": [2.54, 2.54, 2.54, 2.54, 2.54, 2.54, 2.54, 2.54, 2.55, 2.55, 2.55, 2.55]}, "next_atom_beyond_those_A": 3.58, "Voronoi_volume_A3": 11.6, "from_the_nearest_Cu_site_A": 0.02, "Bader_charge_e": 1.76}, "emptiest_Cu_site_before_it_was_emptied": {"neighbours_A": {"Cu": [2.53, 2.53, 2.53, 2.53, 2.53, 2.53, 2.53, 2.53, 2.53, 2.53, 2.53, 2.53]}, "next_atom_beyond_those_A": 3.58, "Voronoi_volume_A3": 11.4}, "nearest_atom_to_that_site_now_A": 2.49, "Al_to_that_A": 3.56, "over_the_lowest_form_eV": {"r²SCAN": 0.02}}], "lowest_form_over_the_lowest_state_of_Al_here_eV": {"r²SCAN": 1.13, "PBEsol": 1.2, "RPBE": 0.98}, "main_hops": [{"hop": 1, "between_forms": ["A", "A"], "atoms_that_move_A": [["Al", 2.38]], "Al_at_the_top": {"neighbours_A": {"Cu": [2.35, 2.35, 2.35, 2.35, 2.73, 2.73, 2.73, 2.73]}, "next_atom_beyond_those_A": 3.31, "Voronoi_volume_A3": 14.5, "Bader_charge_e": 1.72}, "top_over_its_two_ends_eV": {"r²SCAN": [0.68, 0.68]}, "top_over_the_lowest_form_eV": {"r²SCAN": 0.68}}, {"hop": 2, "between_forms": ["A", "B"], "atoms_that_move_A": [["Cu", 2.46]], "Cu_at_the_top": {"neighbours_A": {"Cu": [2.33, 2.34, 2.35, 2.35, 2.7, 2.72, 2.74], "Al": [2.7]}, "next_atom_beyond_those_A": 3.3, "Voronoi_volume_A3": 14.4, "Bader_charge_e": 0.02}, "top_over_its_two_ends_eV": {"r²SCAN": [0.76, 0.74]}, "top_over_the_lowest_form_eV": {"r²SCAN": 0.76}}], "lowest_route_in_any_direction": {"hops_in_a_repeat": 7, "repeat_A": 2.53, "highest_hop": 2, "migration_barrier_eV": {"r²SCAN": 0.76, "PBEsol": 0.78, "RPBE": 0.65}}}, {"defect": "Al as an interstitial, or on a site beside an interstitial Cu atom", "not_calculated": "The learned potential put this defect's forms, and any routes that it found, over 1 eV above another's."}], "at_the_boundary": [{"defect": "Al on a site", "searched": {"PET-MAD": {"starts": 36, "forms": 20}, "r²SCAN": {"forms": 11}}, "forms": [{"form": "A", "Al": {"height_A": 0.89, "neighbours_A": {"Cu": [2.63, 2.63, 2.63, 2.63, 2.63, 2.63, 2.63, 2.63, 2.63, 2.64, 2.64, 2.65]}, "next_atom_beyond_those_A": 3.51, "Voronoi_volume_A3": 13.2, "from_the_nearest_Cu_site_A": 0.04, "Bader_charge_e": 1.48}, "over_the_lowest_form_eV": {"r²SCAN": 0.0}}, {"form": "B", "Al": {"height_A": 0.86, "neighbours_A": {"Cu": [2.63, 2.63, 2.63, 2.63, 2.63, 2.64, 2.64, 2.64, 2.64, 2.64, 2.64, 2.64]}, "next_atom_beyond_those_A": 3.51, "Voronoi_volume_A3": 13.2, "from_the_nearest_Cu_site_A": 0.01, "Bader_charge_e": 1.47}, "over_the_lowest_form_eV": {"r²SCAN": 0.0}}, {"form": "C", "Al": {"height_A": 2.81, "neighbours_A": {"Cu": [2.49, 2.51, 2.51, 2.54, 2.55, 2.55, 2.56, 2.56, 2.57, 2.58, 2.58, 2.64]}, "next_atom_beyond_those_A": 3.51, "Voronoi_volume_A3": 11.8, "from_the_nearest_Cu_site_A": 0.01, "Bader_charge_e": 1.73}, "over_the_lowest_form_eV": {"r²SCAN": 0.09}}], "lowest_form_over_the_lowest_state_of_Al_here_eV": {"r²SCAN": 0.0, "PBEsol": 0.0, "RPBE": 0.0}}, {"defect": "Al in place of Cu, with one Cu vacancy", "searched": {"PET-MAD": {"starts": 292, "forms": 309, "paths": 290}, "r²SCAN": {"forms": 54, "paths": 34, "further_tops_looked_at": 15}}, "forms": [{"form": "A", "Al": {"height_A": 0.89, "neighbours_A": {"Cu": [2.51, 2.57, 2.58, 2.58, 2.59, 2.61, 2.63, 2.69, 2.71, 2.72, 2.73, 3.0]}, "next_atom_beyond_those_A": 3.42, "Voronoi_volume_A3": 13.6, "from_the_nearest_Cu_site_A": 0.04, "Bader_charge_e": 1.45}, "emptiest_Cu_site_before_it_was_emptied": {"height_A": 1.08, "neighbours_A": {"Cu": [2.35, 2.47, 2.47, 2.47, 2.5, 2.51, 2.52, 2.53, 2.6, 2.61]}, "next_atom_beyond_those_A": 3.19, "Voronoi_volume_A3": 12.2}, "nearest_atom_to_that_site_now_A": 1.39, "Al_to_that_A": 3.5, "host_atoms_well_off_their_sites": 1, "over_the_lowest_form_eV": {"r²SCAN": 0.0}}, {"form": "B", "Al": {"height_A": 0.81, "neighbours_A": {"Cu": [2.39, 2.47, 2.48, 2.48, 2.53, 2.63, 2.64, 2.66, 2.67, 2.77]}, "next_atom_beyond_those_A": 3.36, "Voronoi_volume_A3": 13.6, "from_the_nearest_Cu_site_A": 1.23, "Bader_charge_e": 1.6}, "emptiest_Cu_site_before_it_was_emptied": {"height_A": 1.08, "neighbours_A": {"Cu": [2.35, 2.47, 2.47, 2.47, 2.51, 2.51, 2.52, 2.53, 2.6, 2.61]}, "next_atom_beyond_those_A": 3.19, "Voronoi_volume_A3": 12.2}, "nearest_atom_to_that_site_now_A": 1.34, "Al_to_that_A": 1.34, "over_the_lowest_form_eV": {"r²SCAN": 0.05}}, {"form": "C", "Al": {"height_A": 0.85, "neighbours_A": {"Cu": [2.39, 2.47, 2.54, 2.57, 2.58, 2.58, 2.65, 2.72, 2.73, 2.77]}, "next_atom_beyond_those_A": 3.15, "Voronoi_volume_A3": 13.6, "from_the_nearest_Cu_site_A": 0.7, "Bader_charge_e": 1.53}, "emptiest_Cu_site_before_it_was_emptied": {"height_A": 1.08, "neighbours_A": {"Cu": [2.35, 2.47, 2.47, 2.47, 2.51, 2.51, 2.52, 2.53, 2.6, 2.61]}, "next_atom_beyond_those_A": 3.19, "Voronoi_volume_A3": 12.2}, "nearest_atom_to_that_site_now_A": 1.31, "Al_to_that_A": 2.26, "host_atoms_well_off_their_sites": 4, "over_the_lowest_form_eV": {"r²SCAN": 0.06}}, {"form": "D", "Al": {"height_A": 1.03, "neighbours_A": {"Cu": [2.4, 2.47, 2.47, 2.5, 2.52, 2.63, 2.64, 2.66, 2.68, 2.8]}, "next_atom_beyond_those_A": 3.4, "Voronoi_volume_A3": 13.6, "from_the_nearest_Cu_site_A": 0.27, "Bader_charge_e": 1.6}, "emptiest_Cu_site_before_it_was_emptied": {"height_A": 1.07, "neighbours_A": {"Cu": [2.35, 2.47, 2.47, 2.47, 2.51, 2.51, 2.52, 2.54, 2.6, 2.61]}, "next_atom_beyond_those_A": 3.17, "Voronoi_volume_A3": 12.2}, "nearest_atom_to_that_site_now_A": 1.39, "Al_to_that_A": 2.22, "host_atoms_well_off_their_sites": 1, "over_the_lowest_form_eV": {"r²SCAN": 0.07}}, {"form": "E", "Al": {"height_A": 1.02, "neighbours_A": {"Cu": [2.39, 2.43, 2.52, 2.53, 2.58, 2.59, 2.64, 2.67, 2.68, 2.72, 2.97]}, "next_atom_beyond_those_A": 3.3, "Voronoi_volume_A3": 13.1, "from_the_nearest_Cu_site_A": 0.19, "Bader_charge_e": 1.59}, "emptiest_Cu_site_before_it_was_emptied": {"height_A": 1.08, "neighbours_A": {"Cu": [2.35, 2.47, 2.47, 2.47, 2.51, 2.51, 2.52, 2.54, 2.61, 2.61]}, "next_atom_beyond_those_A": 3.16, "Voronoi_volume_A3": 12.2}, "nearest_atom_to_that_site_now_A": 1.32, "Al_to_that_A": 3.7, "host_atoms_well_off_their_sites": 1, "over_the_lowest_form_eV": {"r²SCAN": 0.09}}, {"form": "F", "Al": {"height_A": 0.82, "neighbours_A": {"Cu": [2.5, 2.5, 2.51, 2.59, 2.59, 2.61, 2.61, 2.64, 2.72, 2.74, 2.76]}, "next_atom_beyond_those_A": 3.34, "Voronoi_volume_A3": 13.5, "from_the_nearest_Cu_site_A": 0.36, "Bader_charge_e": 1.52}, "emptiest_Cu_site_before_it_was_emptied": {"height_A": 1.08, "neighbours_A": {"Cu": [2.35, 2.47, 2.47, 2.47, 2.51, 2.51, 2.52, 2.54, 2.61, 2.62]}, "next_atom_beyond_those_A": 3.17, "Voronoi_volume_A3": 12.2}, "nearest_atom_to_that_site_now_A": 1.6, "Al_to_that_A": 2.04, "host_atoms_well_off_their_sites": 1, "over_the_lowest_form_eV": {"r²SCAN": 0.1}}, {"form": "G", "Al": {"height_A": 0.79, "neighbours_A": {"Cu": [2.49, 2.51, 2.51, 2.59, 2.59, 2.61, 2.62, 2.64, 2.72, 2.73, 2.76]}, "next_atom_beyond_those_A": 3.39, "Voronoi_volume_A3": 13.4, "from_the_nearest_Cu_site_A": 0.4, "Bader_charge_e": 1.52}, "emptiest_Cu_site_before_it_was_emptied": {"height_A": 1.08, "neighbours_A": {"Cu": [2.35, 2.47, 2.47, 2.47, 2.51, 2.51, 2.52, 2.53, 2.6, 2.61]}, "next_atom_beyond_those_A": 3.19, "Voronoi_volume_A3": 12.2}, "nearest_atom_to_that_site_now_A": 1.52, "Al_to_that_A": 2.01, "host_atoms_well_off_their_sites": 1, "over_the_lowest_form_eV": {"r²SCAN": 0.11}}, {"form": "H", "Al": {"height_A": 0.83, "neighbours_A": {"Cu": [2.5, 2.5, 2.51, 2.59, 2.59, 2.6, 2.61, 2.64, 2.72, 2.75, 2.75]}, "next_atom_beyond_those_A": 3.39, "Voronoi_volume_A3": 13.4, "from_the_nearest_Cu_site_A": 0.35, "Bader_charge_e": 1.53}, "emptiest_Cu_site_before_it_was_emptied": {"height_A": 1.08, "neighbours_A": {"Cu": [2.35, 2.47, 2.47, 2.47, 2.51, 2.51, 2.52, 2.54, 2.61, 2.61]}, "next_atom_beyond_those_A": 3.16, "Voronoi_volume_A3": 12.2}, "nearest_atom_to_that_site_now_A": 1.57, "Al_to_that_A": 2.05, "host_atoms_well_off_their_sites": 1, "over_the_lowest_form_eV": {"r²SCAN": 0.12}}, {"form": "I", "Al": {"height_A": 1.04, "neighbours_A": {"Cu": [2.39, 2.49, 2.5, 2.51, 2.53, 2.53, 2.55, 2.55, 2.6, 2.65, 2.68]}, "next_atom_beyond_those_A": 3.41, "Voronoi_volume_A3": 12.1, "from_the_nearest_Cu_site_A": 0.13, "Bader_charge_e": 1.65}, "emptiest_Cu_site_before_it_was_emptied": {"height_A": 1.08, "neighbours_A": {"Cu": [2.35, 2.47, 2.47, 2.47, 2.51, 2.51, 2.52, 2.54, 2.61, 2.61]}, "next_atom_beyond_those_A": 3.16, "Voronoi_volume_A3": 12.2}, "nearest_atom_to_that_site_now_A": 1.39, "Al_to_that_A": 3.49, "host_atoms_well_off_their_sites": 1, "over_the_lowest_form_eV": {"r²SCAN": 0.17}}], "lowest_form_over_the_lowest_state_of_Al_here_eV": {"r²SCAN": 0.54, "PBEsol": 0.6, "RPBE": 0.46}, "main_hops": [{"hop": 1, "between_forms": ["G", "H"], "atoms_that_move_A": [["Al", 1.71], ["Cu", 0.94], ["Cu", 0.89]], "Al_at_the_top": {"height_A": 0.01, "neighbours_A": {"Cu": [2.53, 2.53, 2.55, 2.56, 2.62, 2.64, 2.71, 2.72]}, "next_atom_beyond_those_A": 3.11, "Voronoi_volume_A3": 14.8, "Bader_charge_e": 1.34}, "top_over_its_two_ends_eV": {"r²SCAN": [0.12, 0.11]}, "top_over_the_lowest_form_eV": {"r²SCAN": 0.22}}, {"hop": 2, "between_forms": ["I", "B"], "atoms_that_move_A": [["Cu", 1.93], ["Al", 1.11], ["Cu", 1.06]], "Al_at_the_top": {"height_A": 0.99, "neighbours_A": {"Cu": [2.39, 2.45, 2.49, 2.53, 2.55, 2.62, 2.63, 2.65, 2.69, 2.7, 2.8]}, "next_atom_beyond_those_A": 3.17, "Voronoi_volume_A3": 12.7, "Bader_charge_e": 1.57}, "top_over_its_two_ends_eV": {"r²SCAN": [0.14, 0.27]}, "top_over_the_lowest_form_eV": {"r²SCAN": 0.31}}, {"hop": 3, "between_forms": ["one that isn't listed", "one that isn't listed"], "atoms_that_move_A": [["Cu", 2.4], ["Cu", 1.57], ["Cu", 1.33]], "Cu_at_the_top": {"height_A": 0.89, "neighbours_A": {"Cu": [2.33, 2.34, 2.42, 2.43, 2.58, 2.6, 2.63]}, "next_atom_beyond_those_A": 2.96, "Voronoi_volume_A3": 13.2, "Bader_charge_e": 0.01}, "top_over_the_lowest_form_eV": {"r²SCAN": 0.33}}, {"hop": 4, "between_forms": ["one that isn't listed", "H"], "atoms_that_move_A": [["Cu", 2.12], ["Cu", 1.95], ["Cu", 1.32], ["Cu", 1.1]], "Cu_at_the_top": {"height_A": 0.04, "neighbours_A": {"Cu": [2.5, 2.52, 2.53, 2.53, 2.58, 2.58, 2.64, 2.68]}, "next_atom_beyond_those_A": 3.15, "Voronoi_volume_A3": 14.3, "Bader_charge_e": 0.08}, "top_over_the_lowest_form_eV": {"r²SCAN": 0.35}}, {"hop": 5, "between_forms": ["one that isn't listed", "one that isn't listed"], "atoms_that_move_A": [["Cu", 1.93], ["Cu", 1.35]], "Cu_at_the_top": {"height_A": 0.89, "neighbours_A": {"Cu": [2.33, 2.34, 2.41, 2.43, 2.59, 2.6, 2.63]}, "next_atom_beyond_those_A": 2.99, "Voronoi_volume_A3": 13.3, "Bader_charge_e": 0.01}, "top_over_the_lowest_form_eV": {"r²SCAN": 0.35}}, {"hop": 6, "between_forms": ["E", "F"], "atoms_that_move_A": [["Cu", 2.1], ["Cu", 1.92], ["Cu", 1.28], ["Cu", 1.06]], "Cu_at_the_top": {"height_A": 0.04, "neighbours_A": {"Cu": [2.5, 2.52, 2.53, 2.53, 2.57, 2.58, 2.64, 2.69]}, "next_atom_beyond_those_A": 3.15, "Voronoi_volume_A3": 14.3, "Bader_charge_e": 0.08}, "top_over_its_two_ends_eV": {"r²SCAN": [0.26, 0.25]}, "top_over_the_lowest_form_eV": {"r²SCAN": 0.35}}, {"hop": 7, "between_forms": ["D", "C"], "atoms_that_move_A": [["Cu", 1.92], ["Cu", 1.4], ["Al", 0.81]], "Al_at_the_top": {"height_A": 0.94, "neighbours_A": {"Cu": [2.43, 2.45, 2.53, 2.54, 2.65, 2.68, 2.71, 2.76, 2.81, 2.92, 3.0, 3.04]}, "next_atom_beyond_those_A": 3.08, "Voronoi_volume_A3": 13.8, "Bader_charge_e": 1.47}, "top_over_its_two_ends_eV": {"r²SCAN": [0.3, 0.3]}, "top_over_the_lowest_form_eV": {"r²SCAN": 0.36}}, {"hop": 8, "between_forms": ["one that isn't listed", "one that isn't listed"], "atoms_that_move_A": [["Cu", 2.09], ["Cu", 1.03], ["Al", 0.98]], "Al_at_the_top": {"height_A": 0.89, "neighbours_A": {"Cu": [2.43, 2.44, 2.52, 2.55, 2.67, 2.67, 2.74, 2.74, 2.81, 2.95, 3.0, 3.07, 3.11, 3.14]}, "next_atom_beyond_those_A": 3.72, "Voronoi_volume_A3": 13.8, "Bader_charge_e": 1.47}, "top_over_the_lowest_form_eV": {"r²SCAN": 0.37}}], "lowest_route_along_[310]": {"hops_in_a_repeat": 23, "repeat_A": {"[310]": 5.65, "[-130]": 5.65}, "highest_hop": 8, "migration_barrier_eV": {"r²SCAN": 0.37, "PBEsol": 0.34, "RPBE": 0.32}}, "lowest_route_along_[-130]": {"hops_in_a_repeat": 19, "repeat_A": {"[310]": 0.0, "[-130]": 5.65}, "highest_hop": 6, "migration_barrier_eV": {"r²SCAN": 0.35, "PBEsol": 0.32, "RPBE": 0.3}}}, {"defect": "Al as an interstitial, or on a site beside an interstitial Cu atom", "searched": {"PET-MAD": {"starts": 258, "forms": 218, "paths": 1432}, "r²SCAN": {"forms": 23, "paths": 20, "further_tops_looked_at": 22}}, "forms": [{"form": "A", "Al": {"height_A": 0.89, "neighbours_A": {"Cu": [2.62, 2.62, 2.63, 2.63, 2.64, 2.64, 2.64, 2.65, 2.66, 2.66, 2.66, 2.66]}, "next_atom_beyond_those_A": 3.47, "Voronoi_volume_A3": 13.6, "from_the_nearest_Cu_site_A": 0.04, "Bader_charge_e": 1.46}, "Cu_atom_farthest_off_a_site": {"height_A": 0.89, "neighbours_A": {"Cu": [2.28, 2.32, 2.32, 2.4, 2.4, 2.5, 2.5, 2.6, 2.61]}, "next_atom_beyond_those_A": 3.04, "Voronoi_volume_A3": 11.5, "from_the_nearest_Cu_site_A": 1.14}, "Al_to_that_A": 4.52, "host_atoms_well_off_their_sites": 6, "over_the_lowest_form_eV": {"r²SCAN": 0.0}}, {"form": "B", "Al": {"height_A": 0.88, "neighbours_A": {"Cu": [2.6, 2.6, 2.62, 2.62, 2.63, 2.63, 2.63, 2.64, 2.65, 2.65, 2.68, 2.68]}, "next_atom_beyond_those_A": 3.51, "Voronoi_volume_A3": 13.3, "from_the_nearest_Cu_site_A": 0.03, "Bader_charge_e": 1.47}, "Cu_atom_farthest_off_a_site": {"height_A": 0.9, "neighbours_A": {"Cu": [2.28, 2.32, 2.32, 2.39, 2.41, 2.5, 2.5, 2.6, 2.6]}, "next_atom_beyond_those_A": 3.03, "Voronoi_volume_A3": 11.5, "from_the_nearest_Cu_site_A": 1.14}, "Al_to_that_A": 3.74, "host_atoms_well_off_their_sites": 6, "over_the_lowest_form_eV": {"r²SCAN": 0.07}}, {"form": "C", "Al": {"height_A": 0.88, "neighbours_A": {"Cu": [2.59, 2.6, 2.62, 2.62, 2.63, 2.63, 2.64, 2.64, 2.65, 2.65, 2.67, 2.68]}, "next_atom_beyond_those_A": 3.51, "Voronoi_volume_A3": 13.3, "from_the_nearest_Cu_site_A": 0.02, "Bader_charge_e": 1.47}, "Cu_atom_farthest_off_a_site": {"height_A": 0.9, "neighbours_A": {"Cu": [2.28, 2.32, 2.32, 2.39, 2.41, 2.49, 2.5, 2.6, 2.61]}, "next_atom_beyond_those_A": 3.03, "Voronoi_volume_A3": 11.5, "from_the_nearest_Cu_site_A": 1.16}, "Al_to_that_A": 3.74, "host_atoms_well_off_their_sites": 6, "over_the_lowest_form_eV": {"r²SCAN": 0.08}}, {"form": "D", "Al": {"height_A": 1.02, "neighbours_A": {"Cu": [2.39, 2.48, 2.52, 2.55, 2.55, 2.56, 2.57, 2.58, 2.62, 2.69, 2.95, 3.07]}, "next_atom_beyond_those_A": 3.41, "Voronoi_volume_A3": 12.7, "from_the_nearest_Cu_site_A": 0.21, "Bader_charge_e": 1.66}, "Cu_atom_farthest_off_a_site": {"height_A": 0.57, "neighbours_A": {"Cu": [2.25, 2.28, 2.32, 2.38, 2.42, 2.42, 2.47, 2.51], "Al": [2.69]}, "next_atom_beyond_those_A": 2.92, "Voronoi_volume_A3": 11.2, "from_the_nearest_Cu_site_A": 1.39}, "Al_to_that_A": 2.69, "host_atoms_well_off_their_sites": 2, "over_the_lowest_form_eV": {"r²SCAN": 0.29}}, {"form": "E", "Al": {"height_A": 1.04, "neighbours_A": {"Cu": [2.39, 2.44, 2.44, 2.48, 2.53, 2.53, 2.61, 2.61, 2.64, 2.69, 2.7]}, "next_atom_beyond_those_A": 3.07, "Voronoi_volume_A3": 12.3, "from_the_nearest_Cu_site_A": 0.04, "Bader_charge_e": 1.76}, "Cu_atom_farthest_off_a_site": {"height_A": 0.55, "neighbours_A": {"Cu": [2.26, 2.28, 2.34, 2.39, 2.42, 2.47, 2.51, 2.66], "Al": [2.44]}, "next_atom_beyond_those_A": 2.88, "Voronoi_volume_A3": 11.2, "from_the_nearest_Cu_site_A": 1.42}, "Al_to_that_A": 2.44, "host_atoms_well_off_their_sites": 3, "over_the_lowest_form_eV": {"r²SCAN": 0.3}}, {"form": "F", "Al": {"height_A": 0.88, "neighbours_A": {"Cu": [2.32, 2.35, 2.36, 2.42, 2.42, 2.55, 2.56, 2.61, 2.61]}, "next_atom_beyond_those_A": 2.99, "Voronoi_volume_A3": 11.9, "from_the_nearest_Cu_site_A": 1.07, "Bader_charge_e": 1.77}, "Cu_atom_farthest_off_a_site": {"height_A": 0.89, "neighbours_A": {"Cu": [2.31, 2.32, 2.39, 2.39, 2.44, 2.45, 2.62, 2.62], "Al": [2.32]}, "next_atom_beyond_those_A": 3.12, "Voronoi_volume_A3": 11.5, "from_the_nearest_Cu_site_A": 1.25}, "Al_to_that_A": 2.32, "host_atoms_well_off_their_sites": 5, "over_the_lowest_form_eV": {"r²SCAN": 0.34}}, {"form": "G", "Al": {"height_A": 1.17, "neighbours_A": {"Cu": [2.27, 2.37, 2.38, 2.38, 2.4, 2.42, 2.64, 2.65, 2.73]}, "next_atom_beyond_those_A": 3.0, "Voronoi_volume_A3": 11.8, "from_the_nearest_Cu_site_A": 0.67, "Bader_charge_e": 1.77}, "Cu_atom_farthest_off_a_site": {"height_A": 0.57, "neighbours_A": {"Al": [2.27], "Cu": [2.27, 2.34, 2.36, 2.41, 2.42, 2.47, 2.51, 2.72]}, "next_atom_beyond_those_A": 2.89, "Voronoi_volume_A3": 11.2, "from_the_nearest_Cu_site_A": 1.4}, "Al_to_that_A": 2.27, "host_atoms_well_off_their_sites": 2, "over_the_lowest_form_eV": {"r²SCAN": 0.41}}], "lowest_form_over_the_lowest_state_of_Al_here_eV": {"r²SCAN": 0.61, "PBEsol": 0.63, "RPBE": 0.54}, "main_hops": [{"hop": 1, "between_forms": ["one that isn't listed", "one that isn't listed"], "atoms_that_move_A": [["Cu", 1.13], ["Cu", 0.97]], "Cu_at_the_top": {"height_A": 0.05, "neighbours_A": {"Cu": [2.27, 2.28, 2.3, 2.39, 2.4, 2.41, 2.42, 2.69, 2.77], "Al": [2.32]}, "next_atom_beyond_those_A": 3.54, "Voronoi_volume_A3": 10.6, "Bader_charge_e": -0.49}, "top_over_the_lowest_form_eV": {"r²SCAN": 0.47}}, {"hop": 2, "between_forms": ["D", "E"], "atoms_that_move_A": [["Cu", 1.14], ["Cu", 0.95], ["Cu", 0.94]], "Cu_at_the_top": {"height_A": 0.03, "neighbours_A": {"Cu": [2.27, 2.29, 2.3, 2.31, 2.39, 2.39, 2.42, 2.73, 2.75], "Al": [2.45]}, "next_atom_beyond_those_A": 3.55, "Voronoi_volume_A3": 10.6, "Bader_charge_e": -0.37}, "top_over_its_two_ends_eV": {"r²SCAN": [0.21, 0.2]}, "top_over_the_lowest_form_eV": {"r²SCAN": 0.5}}, {"hop": 3, "between_forms": ["one that isn't listed", "one that isn't listed"], "atoms_that_move_A": [["Al", 1.18], ["Cu", 0.95], ["Cu", 0.82]], "Al_at_the_top": {"height_A": 0.76, "neighbours_A": {"Cu": [2.32, 2.34, 2.34, 2.35, 2.46, 2.46, 2.5, 2.62]}, "next_atom_beyond_those_A": 2.96, "Voronoi_volume_A3": 11.8, "Bader_charge_e": 1.77}}, {"hop": 4, "between_forms": ["G", "F"], "atoms_that_move_A": [["Al", 1.15], ["Cu", 0.93]], "Al_at_the_top": {"height_A": 1.04, "neighbours_A": {"Cu": [2.32, 2.33, 2.34, 2.34, 2.45, 2.46, 2.49, 2.62]}, "next_atom_beyond_those_A": 2.99, "Voronoi_volume_A3": 11.8, "Bader_charge_e": 1.78}, "top_over_its_two_ends_eV": {"r²SCAN": [0.12, 0.18]}}], "lowest_route_along_[310]": {"highest_hop": 4, "migration_barrier_eV": {"r²SCAN": 0.52, "PBEsol": 0.51, "RPBE": 0.38}}, "lowest_route_along_[-130]": {"highest_hop": 4}}], "result": {"in the perfect crystal": {"carried_in_r²SCAN_by": "Al in place of Cu, with one Cu vacancy", "activation_energy_eV": {"r²SCAN": 1.88, "PBEsol": 1.98, "RPBE": 1.63}}, "along [310]": {"carried_in_r²SCAN_by": "Al in place of Cu, with one Cu vacancy", "activation_energy_eV": {"r²SCAN": 0.92, "PBEsol": 0.94, "RPBE": 0.78}}, "along [-130]": {"carried_in_r²SCAN_by": "Al in place of Cu, with one Cu vacancy", "activation_energy_eV": {"r²SCAN": 0.89, "PBEsol": 0.92, "RPBE": 0.76}}, "segregation_energy_eV_negative_if_bound": {"r²SCAN": -0.09, "PBEsol": -0.13, "RPBE": -0.05}, "easiest_top_over_the_lowest_state_in_the_perfect_crystal_eV": {"r²SCAN": 0.8, "PBEsol": 0.79, "RPBE": 0.71}, "easiest_direction_less_the_perfect_crystal_eV": {"r²SCAN": -0.99, "PBEsol": -1.06, "RPBE": -0.87}, "agreement": "The methods agree on the sign. In r²SCAN, PBEsol and RPBE the activation energy is lower along the boundary. They span 0.19 eV, or 18% of the largest.", "with_the_segregation_energy_counted": {"about": "That difference plus the segregation energy is the change in the activation energy of the flux of Al, while it's dilute and in equilibrium with the perfect crystal. A strongly bound one soon fills its sites, and then gains less.", "easiest_direction_less_the_perfect_crystal_eV": {"r²SCAN": -1.08, "PBEsol": -1.19, "RPBE": -0.92}, "agreement": "The methods agree on the sign. In r²SCAN, PBEsol and RPBE that flux has a lower activation energy along the boundary. They span 0.27 eV, or 23% of the largest."}, "log10_rates": {"about": "The common logarithm of (kT/h) exp(−E/kT), per second, with that activation energy as E. The prefactor is assumed, and entropies and correlation are left out, so it may be off by a few powers of ten.", "at_100_C": {"easiest direction": {"r²SCAN": 0.9, "PBEsol": 0.5, "RPBE": 2.6, "spread": 2.1}, "perfect crystal": {"r²SCAN": -12.5, "PBEsol": -13.9, "RPBE": -9.1, "spread": 4.8}}, "at_400_C": {"easiest direction": {"r²SCAN": 6.5, "PBEsol": 6.3, "RPBE": 7.5, "spread": 1.2}, "perfect crystal": {"r²SCAN": -0.9, "PBEsol": -1.7, "RPBE": 0.9, "spread": 2.6}}}}, "structures": {"of": "Al in place of Cu, with one Cu vacancy, at the boundary, relaxed in r²SCAN", "cell_A": [[5.6536, 5.6536, 0.0], [-5.6536, 5.6536, 0.0], [-2.8221, -0.5261, 27.4167]], "boundary_at_z_A": 13.71, "symbols": "Cu Cu Cu Cu Cu Cu Cu Cu Cu Cu Cu Cu Cu Cu Cu Cu Cu Cu Cu Cu Cu Cu Cu Cu Cu Cu Cu Cu Cu Cu Cu Cu Cu Cu Cu Cu Cu Cu Cu Cu Cu Cu Cu Cu Cu Cu Cu Cu Cu Cu Cu Cu Cu Cu Cu Cu Cu Cu Cu Cu Cu Cu Cu Cu Cu Cu Cu Cu Cu Cu Cu Cu Cu Cu Cu Cu Cu Cu Cu Cu Cu Cu Cu Cu Cu Cu Cu Cu Cu Cu Cu Cu Cu Cu Cu Cu Cu Cu Cu Cu Cu Cu Cu Cu Cu Cu Cu Cu Cu Cu Cu Cu Cu Cu Cu Cu Cu Cu Cu Cu Cu Cu Cu Cu Cu Cu Cu Cu Cu Cu Cu Cu Cu Cu Cu Cu Cu Cu Cu Cu Cu Cu Cu Cu Cu Cu Cu Cu Al", "lowest_form_A": [[1.96, 0.35, 0.18], [5.44, 4.82, 0.18], [0.78, 2.52, 0.18], [4.26, 1.34, 0.19], [-1.39, 2.63, 25.44], [-0.22, 4.8, 25.44], [0.78, 1.45, 25.44], [1.96, 3.62, 25.45], [-2.54, 0.31, 25.66], [0.28, 3.14, 27.38], [1.96, 6.0, 0.18], [5.44, 10.48, 0.18], [0.78, 8.18, 0.18], [4.26, 7.0, 0.19], [-1.39, 8.29, 25.44], [-0.22, 10.46, 25.44], [0.78, 7.11, 25.44], [1.96, 9.28, 25.45], [-2.54, 5.96, 25.66], [0.28, 8.8, 27.38], [1.43, 4.2, 1.92], [2.55, 1.98, 1.93], [3.66, 5.32, 1.92], [4.78, 3.09, 1.93], [0.28, 0.82, 1.99], [-0.3, 4.75, 3.73], [4.22, 1.36, 3.74], [0.84, 2.5, 3.73], [1.97, 0.23, 3.74], [3.1, 3.63, 3.74], [0.26, 0.78, 5.52], [2.52, 1.91, 5.53], [4.79, 3.04, 5.54], [1.39, 4.17, 5.53], [3.66, 5.3, 5.53], [4.21, 1.31, 7.32], [1.95, 0.18, 7.32], [0.82, 2.45, 7.33], [3.08, 3.59, 7.33], [-0.31, 4.7, 7.33], [2.51, 1.86, 9.1], [3.64, 5.27, 9.12], [1.37, 4.14, 9.13], [-0.87, 2.97, 9.14], [0.26, 0.72, 9.14], [-0.35, 4.71, 10.89], [3.06, 3.55, 10.87], [0.85, 2.38, 10.92], [1.96, 0.11, 10.95], [4.16, 1.31, 10.92], [1.31, 4.25, 12.63], [-0.76, 2.93, 12.65], [0.24, 0.52, 12.68], [3.78, 4.69, 12.87], [-0.26, 4.88, 14.59], [0.84, 1.64, 14.74], [2.1, 3.78, 14.78], [3.11, 0.5, 14.79], [-1.48, 2.64, 14.83], [1.44, -0.14, 16.52], [0.3, 3.26, 16.52], [-0.83, 0.98, 16.55], [3.72, 4.36, 16.55], [2.59, 2.12, 16.56], [3.14, 0.4, 18.31], [0.87, 1.53, 18.32], [2.0, 3.79, 18.32], [-1.39, 2.67, 18.32], [-0.26, 4.92, 18.31], [2.56, 2.07, 20.1], [-1.96, 4.33, 20.11], [1.43, -0.19, 20.11], [-0.83, 0.94, 20.1], [0.3, 3.2, 20.12], [3.12, 0.35, 21.89], [2.0, 3.74, 21.9], [0.86, 1.47, 21.9], [-1.41, 2.61, 21.9], [-0.27, 4.88, 21.91], [0.29, 3.15, 23.64], [-0.87, 0.88, 23.7], [-1.98, 4.31, 23.71], [1.44, -0.23, 23.71], [2.56, 2.0, 23.7], [1.43, 9.86, 1.92], [2.54, 7.63, 1.93], [3.66, 10.98, 1.92], [4.77, 8.75, 1.93], [0.28, 6.48, 1.99], [-0.3, 10.4, 3.73], [4.22, 7.02, 3.73], [0.84, 8.16, 3.74], [1.97, 5.88, 3.73], [3.1, 9.28, 3.74], [0.26, 6.43, 5.52], [2.53, 7.56, 5.53], [4.79, 8.69, 5.53], [1.4, 9.82, 5.53], [3.66, 10.95, 5.53], [4.22, 6.97, 7.32], [1.95, 5.84, 7.32], [0.83, 8.1, 7.32], [3.09, 9.22, 7.32], [-0.31, 10.36, 7.33], [2.53, 7.5, 9.11], [3.63, 10.9, 9.12], [1.4, 9.77, 9.12], [-0.88, 8.64, 9.1], [0.25, 6.39, 9.11], [-0.32, 10.28, 10.88], [3.07, 9.15, 10.93], [0.83, 8.05, 10.86], [1.97, 5.86, 10.97], [4.2, 6.87, 10.99], [0.36, 9.1, 12.96], [0.12, 6.49, 12.67], [3.62, 10.75, 12.72], [2.5, 7.63, 12.84], [-0.25, 10.64, 14.77], [0.93, 7.26, 14.77], [2.07, 9.54, 14.64], [3.12, 6.08, 14.75], [-1.34, 8.34, 14.62], [1.43, 5.48, 16.5], [0.32, 8.91, 16.51], [-0.8, 6.63, 16.49], [3.7, 10.04, 16.51], [2.55, 7.76, 16.57], [3.12, 6.04, 18.32], [0.86, 7.17, 18.32], [2.0, 9.45, 18.32], [-1.38, 8.3, 18.32], [-0.25, 10.57, 18.32], [2.56, 7.72, 20.1], [-1.96, 9.98, 20.11], [1.43, 5.46, 20.11], [-0.83, 6.59, 20.11], [0.3, 8.85, 20.12], [3.12, 6.0, 21.89], [2.0, 9.4, 21.9], [0.86, 7.13, 21.9], [-1.41, 8.27, 21.9], [-0.27, 10.53, 21.9], [0.29, 8.81, 23.64], [-0.87, 6.54, 23.7], [-1.98, 9.96, 23.71], [1.44, 5.42, 23.71], [2.56, 7.65, 23.7], [2.54, 1.95, 12.82]], "top_of_the_easiest_route_A": [[1.96, 0.35, 0.18], [5.44, 4.82, 0.18], [0.78, 2.52, 0.18], [4.26, 1.34, 0.19], [-1.39, 2.63, 25.44], [-0.22, 4.8, 25.44], [0.78, 1.45, 25.44], [1.96, 3.62, 25.45], [-2.54, 0.31, 25.66], [0.28, 3.14, 27.38], [1.96, 6.0, 0.18], [5.44, 10.48, 0.18], [0.78, 8.18, 0.18], [4.26, 7.0, 0.19], [-1.39, 8.29, 25.44], [-0.22, 10.46, 25.44], [0.78, 7.11, 25.44], [1.96, 9.28, 25.45], [-2.54, 5.96, 25.66], [0.28, 8.8, 27.38], [1.46, 4.21, 1.92], [2.57, 1.98, 1.93], [3.68, 5.33, 1.92], [4.8, 3.1, 1.93], [0.3, 0.83, 1.99], [-0.24, 4.76, 3.74], [4.27, 1.37, 3.74], [0.89, 2.51, 3.74], [2.03, 0.24, 3.74], [3.15, 3.64, 3.74], [0.34, 0.79, 5.52], [2.6, 1.92, 5.53], [4.87, 3.05, 5.53], [1.47, 4.19, 5.54], [3.74, 5.31, 5.53], [4.32, 1.34, 7.32], [2.05, 0.21, 7.33], [0.93, 2.47, 7.32], [3.2, 3.6, 7.32], [-0.2, 4.73, 7.33], [2.66, 1.89, 9.12], [3.77, 5.28, 9.13], [1.53, 4.15, 9.11], [-0.75, 3.01, 9.11], [0.37, 0.76, 9.13], [-0.15, 4.69, 10.84], [3.21, 3.53, 10.97], [0.99, 2.45, 10.89], [2.1, 0.21, 10.9], [4.37, 1.29, 10.97], [0.5, 6.11, 12.69], [-0.4, 3.15, 12.74], [3.77, 5.2, 12.68], [2.64, 1.85, 12.76], [-0.37, 4.9, 14.69], [0.9, 1.79, 14.7], [1.8, 4.02, 13.74], [2.97, 0.4, 14.77], [1.32, -0.16, 16.51], [0.22, 3.23, 16.54], [-0.9, 0.91, 16.48], [3.54, 4.37, 16.51], [2.44, 2.1, 16.6], [3.04, 0.37, 18.33], [0.76, 1.5, 18.33], [1.9, 3.78, 18.33], [-1.48, 2.62, 18.31], [-0.36, 4.9, 18.32], [2.48, 2.05, 20.11], [-2.04, 4.31, 20.1], [1.36, -0.21, 20.11], [-0.91, 0.92, 20.11], [0.22, 3.18, 20.12], [3.07, 0.34, 21.89], [1.95, 3.73, 21.9], [0.81, 1.46, 21.9], [-1.46, 2.6, 21.9], [-0.32, 4.87, 21.9], [0.26, 3.15, 23.64], [-0.89, 0.88, 23.71], [-2.01, 4.3, 23.71], [1.42, -0.24, 23.7], [2.53, 1.99, 23.7], [1.46, 9.86, 1.92], [2.57, 7.64, 1.93], [3.68, 10.98, 1.92], [4.8, 8.75, 1.93], [0.3, 6.48, 1.99], [-0.24, 10.41, 3.73], [4.27, 7.03, 3.74], [0.89, 8.17, 3.74], [2.03, 5.9, 3.74], [3.15, 9.29, 3.74], [0.34, 6.44, 5.52], [2.6, 7.58, 5.53], [4.87, 8.71, 5.54], [1.47, 9.84, 5.54], [3.73, 10.97, 5.54], [4.32, 6.99, 7.32], [2.06, 5.87, 7.32], [0.92, 8.12, 7.33], [3.18, 9.26, 7.33], [-0.2, 10.38, 7.34], [2.65, 7.54, 9.12], [3.77, 10.94, 9.12], [1.51, 9.8, 9.14], [-0.75, 8.66, 9.14], [0.39, 6.42, 9.12], [-0.21, 10.35, 10.88], [3.23, 9.22, 10.93], [0.99, 8.05, 10.93], [2.12, 5.81, 10.92], [4.33, 7.01, 10.96], [0.34, 12.05, 12.65], [-0.61, 8.59, 12.72], [-1.84, 5.19, 12.68], [1.48, 9.89, 12.61], [2.6, 7.6, 12.83], [-0.32, 10.53, 14.59], [0.66, 7.31, 14.72], [1.95, 9.41, 14.84], [2.9, 6.02, 14.76], [-1.78, 8.39, 14.76], [1.28, 5.46, 16.5], [0.14, 8.91, 16.51], [-0.95, 6.63, 16.49], [3.62, 10.01, 16.55], [2.43, 7.7, 16.56], [3.03, 6.02, 18.31], [0.75, 7.16, 18.31], [1.89, 9.42, 18.3], [-1.49, 8.3, 18.32], [-0.36, 10.56, 18.32], [2.48, 7.71, 20.09], [-2.04, 9.97, 20.12], [1.35, 5.45, 20.11], [-0.91, 6.58, 20.11], [0.22, 8.84, 20.12], [3.07, 6.0, 21.89], [1.95, 9.38, 21.9], [0.81, 7.12, 21.9], [-1.46, 8.25, 21.9], [-0.32, 10.52, 21.9], [0.26, 8.8, 23.64], [-0.89, 6.53, 23.7], [-2.01, 9.96, 23.71], [1.42, 5.42, 23.7], [2.53, 7.65, 23.7], [-1.51, 2.58, 14.76]]}, "notes_on_the_results": {"doubts": ["For Al in place of Cu, with one Cu vacancy, at the boundary: at its highest point along [310] the two sides have sheared by 0.4 Å, which one defect couldn't do to a wide boundary, so that barrier may depend on the cell's width.", "For Al in place of Cu, with one Cu vacancy, at the boundary: its highest hop along [-130] moves 4 atoms at once, by 6.4 Å in all, in a cell only 8.0 Å wide, so its barrier may depend on that width."]}, "run_times": ["search for forms and paths on the learned potential PET-MAD, 28 runs (107 to 151 atoms): 3 to 5,005 s each on 8 vCPUs (AMD EPYC, Intel Xeon).", "search for forms and paths on the learned potential PET-MAD, 2 runs (149 to 151 atoms): 2,005 to 9,915 s each on 16 vCPUs (AMD EPYC, Intel Xeon).", "r²SCAN relaxations of forms, paths and saddles in the DFT code, 165 runs (149 to 151 atoms): 108 to 3,438 s each on 16 vCPUs (AMD EPYC, Intel Xeon).", "r²SCAN single point, with a search for lower electronic states, in the DFT code, 15 runs (107 to 151 atoms): 43 to 58 s each on one H100.", "PBEsol stresses of the perfect crystal, for its lattice, in the DFT code (1 atoms): 4 s on 16 vCPUs (AMD EPYC).", "PBEsol single point, with a search for lower electronic states, in the DFT code, 10 runs (149 to 151 atoms): 24 to 40 s each on one H100.", "RPBE stresses of the perfect crystal, for its lattice, in the DFT code (1 atoms): 5 s on 16 vCPUs (AMD EPYC).", "RPBE single point, with a search for lower electronic states, in the DFT code, 10 runs (149 to 151 atoms): 26 to 32 s each on one H100.", "r²SCAN single point, with a search for lower electronic states, in the DFT code, 18 runs (108 to 149 atoms): 371 to 1,651 s each on 16 vCPUs (AMD EPYC, Intel Xeon).", "PBEsol single point, with a search for lower electronic states, in the DFT code (149 atoms): 864 s on 16 vCPUs (Intel Xeon).", "RPBE single point, with a search for lower electronic states, in the DFT code (149 atoms): 655 s on 16 vCPUs (Intel Xeon 6975P-C).", "r²SCAN single point, with a search for lower electronic states, in the DFT code, 5 runs (107 to 150 atoms): 30 to 59 s each on one H200.", "PBEsol single point, with a search for lower electronic states, in the DFT code (150 atoms): 23 s on one H200.", "RPBE single point, with a search for lower electronic states, in the DFT code (150 atoms): 24 s on one H200.", "r²SCAN relaxations of forms, paths and saddles in the DFT code, 8 runs (107 to 108 atoms): 97 to 443 s each on 8 vCPUs (AMD EPYC).", "PBEsol single point, with a search for lower electronic states, in the DFT code, 5 runs (107 to 108 atoms): 311 to 351 s each on 8 vCPUs (AMD EPYC).", "RPBE single point, with a search for lower electronic states, in the DFT code, 5 runs (107 to 108 atoms): 339 to 349 s each on 8 vCPUs (AMD EPYC)."]}